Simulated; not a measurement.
{"formula": "CuScTe2", "space_group": "R3m", "property": "lattice thermal conductivity", "of": {"temperature_K": 300}, "method": {"name": "the phonons' Boltzmann equation with three-phonon, four-phonon and isotope scattering, and wave-like tunnelling between branches, on forces from r²SCAN+rVV10", "program": "The DFT code, phono3py 4.13 and FourPhonon 1.3, with our own scripts for the force constants", "known_error": "In our test of r²SCAN near 300 K on 44 crystals that are bonded in three dimensions, it lay typically 13% above single crystals' measured values and 50% above polycrystals', and one in ten was off by a factor of 2."}, "notes": ["The crystal is taken as perfectly ordered, and any mixing of its elements on one kind of site, as in a solid solution, would usually lower the conductivity, and greatly if their masses differ widely.", "The conductivity is a mean over directions, for the perfect lattice as it is at 0 K, whether or not that survives to this temperature.", "The force constants were fitted to the forces in 150 randomly displaced supercells, without the long-range forces of Born charges, for which the crystal's gap in r²SCAN+rVV10 is too narrow.", "The strongest bonds set the cubic forces' share, which says little of a loosely held atom.", "The carriers' medians are weighted by the heat that each mode carries, and that of the free path needn't be the product of the other two. These medians follow whichever modes still carry the heat, so more scattering can raise them.", "Branches are counted from the lowest at each wavevector.", "The phonons' mesh has 3,249 wavevectors, and a listed mode's share of the heat is that of all its equivalent wavevectors together. The modes nearest Γ also stand for the longer waves that the mesh misses, so their shares, and those of the lowest frequencies, depend on the mesh.", "Tunnelling between branches is in the conductivity, and is left out of the shares of the heat and of the medians.", "The grains' walls are taken to scatter every phonon. The values by axis within one grain include tunnelling.", "An element's sites are numbered in the order in which the structure lists them.", "Wavevectors q are in the reciprocal axes of the conventional cell.", "The values leave out spin–orbit coupling.", "The remaining notes are on the crystal's structure and ground state.", "r²SCAN+rVV10 puts Cu's and Ag's filled d levels too high, so such a compound's gap is typically 0.6 to 1.1 eV too narrow, and can close.", "With spin–orbit coupling a gap in r²SCAN+rVV10 is usually too narrow, so it needn't be nearer the real one than the gap without."], "structure": {"cell": {"a": 4.172, "c": 20.705}, "sites": [["Cu", "3a", 0, 0, 0], ["Sc", "3a", 0, 0, 0.135], ["Te", "3a", 0, 0, 0.3793], ["Te", "3a", 0, 0, 0.8772]], "relaxed_in": "r²SCAN+rVV10", "starting_structure": "a guess, made by putting other elements into another crystal's structure, and relaxing or resizing it with learned potentials"}, "values": {"conductivity_W_per_m_K": 4.8, "conductivity_by_axis_W_per_m_K": {"a": 5.4, "b": 5.4, "c": 3.6}, "isotopically_pure_conductivity_W_per_m_K": 4.8, "conductivity_in_100_nm_grains_W_per_m_K": 2.9, "conductivity_by_axis_within_one_100_nm_grain_W_per_m_K": {"a": 3.3, "b": 3.3, "c": 2.0}, "frequency_below_which_heat_is_carried_in_100_nm_grains_cm-1": {"50%": 52, "90%": 98}, "percent_of_heat_by_the_lowest_three_branches_in_100_nm_grains": 80, "lattice_thermal_diffusivity_mm2_per_s": 3.1, "isochoric_heat_capacity_MJ_per_m3_K": 1.53, "heat_carriers": {"median_free_path_nm": 53, "median_speed_km_per_s": 1.9, "median_lifetime_ps": 25, "percent_of_heat_capacity_that_carries_half_the_heat": 1.3}, "frequency_below_which_heat_is_carried_cm-1": {"50%": 42, "90%": 81}, "percent_of_heat_by_frequency_cm-1": {"0 to 20": 20, "20 to 40": 28, "40 to 60": 27, "60 to 80": 15, "80 to 100": 4, "100 to 120": 1, "over 120": 5}, "percent_of_heat_by_branch": {"1": 29, "2": 32, "3": 26, "4": 4, "5": 4, "6": 1, "7 to 12": 4}, "modes_that_carry_the_most_heat": [{"branch": 3, "at": "q = (1/19, 0, 0)", "equivalent_wavevectors": 6, "frequency_cm-1": 19, "speed_km_per_s": 4.0, "lifetime_ps": 97, "percent_of_heat": 4.0}, {"branch": 2, "at": "q = (1/19, 0, 0)", "equivalent_wavevectors": 6, "frequency_cm-1": 10, "speed_km_per_s": 2.1, "lifetime_ps": 260, "percent_of_heat": 3.0}, {"branch": 1, "at": "q = (1/19, 0, 1/3)", "equivalent_wavevectors": 6, "frequency_cm-1": 15, "speed_km_per_s": 2.1, "lifetime_ps": 250, "percent_of_heat": 2.7}, {"branch": 1, "at": "q = (1/19, 0, 0)", "equivalent_wavevectors": 6, "frequency_cm-1": 9, "speed_km_per_s": 1.9, "lifetime_ps": 220, "percent_of_heat": 2.1}, {"branch": 3, "at": "q = (0, 1/19, 1/3)", "equivalent_wavevectors": 6, "frequency_cm-1": 30, "speed_km_per_s": 4.1, "lifetime_ps": 46, "percent_of_heat": 1.9}, {"branch": 2, "at": "q = (1/19, 1/19, 0)", "equivalent_wavevectors": 6, "frequency_cm-1": 19, "speed_km_per_s": 2.2, "lifetime_ps": 180, "percent_of_heat": 1.8}, {"branch": 3, "at": "q = (1/19, 1/19, 1/3)", "equivalent_wavevectors": 12, "frequency_cm-1": 39, "speed_km_per_s": 3.7, "lifetime_ps": 32, "percent_of_heat": 1.7}, {"branch": 3, "at": "q = (1/19, 0, 1/3)", "equivalent_wavevectors": 6, "frequency_cm-1": 29, "speed_km_per_s": 4.1, "lifetime_ps": 40, "percent_of_heat": 1.7}], "heat_capacity_weighted_anharmonic_linewidth_percent_of_frequency": 2.0, "cubic_forces_at_classical_thermal_displacements_percent_of_harmonic": 22, "four_phonon_percent_of_heat_carrying_phonons_scattering": 10, "tunnelling_percent_of_conductivity": 1}, "ground_state": {"method": "r²SCAN+rVV10", "program": "dft", "energy_above_hull_meV_per_atom": 8, "magnetic_order": "none"}, "notes_on_the_results": {"notes": ["The conductivity would be 11% higher without four-phonon scattering, and 1% lower in the relaxation-time approximation.", "Our own correction for the longest sound waves, which phono3py's mesh samples poorly, gives 9% of the conductivity.", "By the fitted force constants, the lowest optical mode at Γ is 69 cm⁻¹, moving the atoms mostly perpendicular to c, with 66% of its kinetic energy on Te (44% on Te2 and 22% on Te1) and 26% on Cu; and the lowest mode of the waves that double the cell, at q = (0, 0, 3/2), is 30 cm⁻¹, moving the atoms mostly perpendicular to c, with 70% of its kinetic energy on Te (36% on Te2 and 34% on Te1), 17% on Cu and 13% on Sc. Under 40 cm⁻¹ the fit can be off by tens of cm⁻¹, and can hide a weak instability. A mode can be low because its atoms are heavy, so these shares needn't show which atom is held most loosely.", "A separate calculation of its harmonic spectrum, by frozen waves, found no imaginary mode at its own wavevectors.", "The remaining notes are on the crystal's structure and ground state.", "Spin–orbit coupling takes the ground state's density of states at the Fermi level from 0.00 to 0.05 per eV per atom."]}, "run_times": {"this_property": ["Drawing of randomly displaced supercells: 1 s on 4 vCPUs (AMD EPYC).", "r²SCAN+rVV10 single point, 150 runs: from 8 s (16 atoms, 48 k-points) to 49 s (32 atoms, 60 k-points) on 16 vCPUs (AMD EPYC), summing to 47 min.", "r²SCAN+rVV10 single point, 4 runs (16 atoms, 3×3×3 k-mesh): 23 to 24 s each on 4 vCPUs (AMD EPYC), summing to 93 s.", "phono3py and FourPhonon, phonon Boltzmann transport with three-phonon scattering and randomly sampled four-phonon processes, after a fit of force constants to given forces (4 atoms, 3,249 three-phonon q-points): 2.5 min on 16 vCPUs (Intel Xeon).", "Together these used 13 vCPU-hours."]}}